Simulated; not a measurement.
{"property": "how strain changes a point defect's energies", "host": "4H-SiC", "formula": "SiC", "defect": "an interstitial Ni", "symbol": "Ni_i", "method": "Plane-wave PAW DFT, in a supercell of 400 sites with one k-point at Γ, Gaussian smearing of 0.01 eV and no symmetry, at 0 K and without vibrations, dispersion or spin–orbit coupling. Each charge starts from its own lowest site, structure and spin, which a search of many sites, rebonded shapes and random moves had found in r²SCAN and HSE06, without strain. HSE06 relaxed the atoms to 0.005 eV/Å without strain, and to 0.01 at each strain of the series. DD-r²SCAN and r²SCAN each moved the atoms again, without strain. Each method has its own lattice and elastic constants, and its cutoff's middle is 390 eV in HSE06, 570 eV in DD-r²SCAN and 570 eV in r²SCAN. DD-r²SCAN is a dielectric-dependent global hybrid on r²SCAN, whose 15.1% of exact exchange is the inverse of r²SCAN's optical permittivity. G₀W₀ gives only the slope of the host's gap, on r²SCAN's orbitals and lattice and among 6×6×2 k-points. Each relaxed cell was searched for lower electronic states, with an open shell's net spin held. A strained one starts from the unstrained structure and magnetic order, so another form may come lower under strain. Dipoles come from the stress less the perfect supercell's, averaged over the defect's own symmetry. Charged formation energies have Kumagai and Oba's correction, with r²SCAN's static permittivity and its slope in the strain. Their dipoles take the band edge's own slope, in place of the program's estimated offset.", "known_error": "Against measurements, and as a share of their mean size, HSE06 missed the volumes of 12 dopants in Si, Ge, GaAs and diamond by 20% on average, the pressure shifts of 16 levels in Si, Ge, GaAs and InP by 19%, and the traceless dipoles of 6 defects in Si and diamond by 26%, with every clear sign right. Most of those levels' shifts are largely the band's own. No other host was checked, and so no oxide or nitride.", "definitions": "Strain and stress are positive in tension. The conventional cell's a lies along x and its b in the plane of x and y, and tensors are listed as xx, yy, zz, yz, xz and xy. The elastic dipole is minus the formation energy's slope in the strain, with the atoms' chemical potentials fixed. The relaxation volume is that energy's slope in the pressure, where 1 Å³ is 6.24 meV/GPa. It's the crystal's change of volume at a fixed number of sites. An atom's listed neighbours are only its nearest, and may leave out bonds that are over about a tenth longer. A charged defect's values depend on where its electrons go, and have the Fermi level tied to the valence band's top unless they name the conduction band. Where a strain splits either edge, dipoles and slopes take its mean, while the series takes the highest valence state and the lowest conduction one. Under biaxial strain the crystal is a film on the named plane with a free face, and under uniaxial stress a bar along the named direction with free sides, both by linear elasticity. Slopes are for the printed orientation under each equivalent plane or direction. The series takes at each sign the one that lowers the energy most, as if the defect could turn. Each charge is oriented and turned by itself, so the difference of two charges' printed slopes needn't be a level's. The values hold only for the printed form and its copies under the host's symmetry. Any form on an unlike site or along an unlike bond (basal instead of along c, or the reverse) wasn't strained, though it can lie close in energy and have slopes of the other sign.", "notes": [], "host_crystal": {"space_group": "P6_3mc", "a_b_c_Å": {"HSE06": [3.073, 3.073, 10.056], "DD-r²SCAN": [3.069, 3.069, 10.048], "r²SCAN": [3.078, 3.078, 10.077]}, "volume_per_atom_Å3": {"HSE06": 10.28, "DD-r²SCAN": 10.25, "r²SCAN": 10.33}, "bulk_modulus_GPa": {"HSE06": 233, "DD-r²SCAN": 235, "r²SCAN": 227}, "elastic_constants_in_HSE06_GPa": {"C11": 528, "C12": 115, "C13": 58, "C33": 577, "C44": 171, "C66": 207}, "band_gap_eV": {"HSE06": 3.15, "DD-r²SCAN": 3.51, "r²SCAN": 2.61}, "gap_under_pressure_meV_per_GPa": {"HSE06": 2.4, "DD-r²SCAN": 3.0, "r²SCAN": 2.3, "G₀W₀": 4.4}, "dipole_to_add_per_unit_charge_for_the_conduction_band_in_HSE06_eV": [-2.6, -2.6, 6.7, 0.0, 0.0, 0.0]}, "states": [{"charge": 2, "net_spin_μB": 2, "structure_in_HSE06": {"point_group_within_0.04_Å": "3m", "in_words": "One Ni lies between the sites, with 3 C at 2.08 Å, 3 Si at 2.15 Å, 3 C at 2.26 Å and 3 Si at 2.55 Å. The largest moments, in μB, are 1.28 on Ni.", "nearest_atoms_Å": ["Ni 0.00 0.00 0.00", "C -1.54 0.89 1.08", "C 0.00 -1.78 1.08", "C 1.54 0.89 1.08", "Si -1.70 0.98 -0.88", "Si 0.00 -1.96 -0.88", "Si 1.70 0.98 -0.88", "C -1.53 -0.88 -1.42", "C 0.00 1.77 -1.42", "C 1.53 -0.88 -1.42", "Si -1.59 -0.92 1.77", "Si 0.00 1.84 1.77", "Si 1.59 -0.92 1.77"]}, "Bader_charges_and_volumes_in_HSE06": "Ni +0.58 e and 7.9 Å³; the perfect host's C -2.87 e and 16.3 Å³; the perfect host's Si +2.87 e and 4.3 Å³", "elastic_dipole_eV": {"HSE06": [15.1, 15.1, 2.3, 0.0, 0.0, 0.0], "DD-r²SCAN": [15.4, 15.4, 2.5, 0.0, 0.0, 0.0], "r²SCAN": [15.2, 15.2, 3.0, 0.0, 0.0, 0.0]}, "relaxation_volume_Å3": {"HSE06": 7.4, "DD-r²SCAN": 7.5, "r²SCAN": 7.8}, "relaxation_volume_with_the_Fermi_level_at_the_conduction_band_Å3": {"HSE06": 8.2, "DD-r²SCAN": 8.5, "r²SCAN": 8.6}, "slopes_of_the_formation_energy": {"meV_per_%_of_biaxial_strain": {"(0 0 1)": {"HSE06": -298, "DD-r²SCAN": -303, "r²SCAN": -299}}, "meV_per_%_of_strain_under_uniaxial_stress": {"[1 0 0], [1 1 0], [0 1 0]": {"HSE06": -118, "DD-r²SCAN": -121, "r²SCAN": -120}}}}, {"charge": 1, "net_spin_μB": 1, "structure_in_HSE06": {"point_group_within_0.04_Å": "m", "in_words": "One Ni lies between the sites, with 4 C at 1.89 to 2.07 Å and 6 Si at 2.22 to 2.37 Å. The largest moments, in μB, are 0.63 on Ni and 0.13 on C.", "nearest_atoms_Å": ["Ni 0.00 0.00 0.00", "C 1.58 -0.91 0.47", "C -1.66 -0.90 0.51", "C -0.05 1.88 0.51", "C -0.04 0.02 -2.07", "Si -0.09 -1.86 1.21", "Si 1.56 1.00 1.21", "Si -1.66 0.96 1.20", "Si 1.57 -0.90 -1.48", "Si -1.64 -0.90 -1.45", "Si -0.05 1.87 -1.45"]}, "Bader_charges_and_volumes_in_HSE06": "Ni +0.16 e and 9.1 Å³", "elastic_dipole_eV": {"HSE06": [15.5, 14.8, 10.7, 0.3, -0.5, -0.6], "DD-r²SCAN": [15.6, 14.8, 10.6, 0.3, -0.5, -0.7], "r²SCAN": [15.2, 13.3, 10.4, 0.6, -0.2, -0.8]}, "relaxation_volume_Å3": {"HSE06": 9.4, "DD-r²SCAN": 9.3, "r²SCAN": 9.1}, "relaxation_volume_with_the_Fermi_level_at_the_conduction_band_Å3": {"HSE06": 9.8, "DD-r²SCAN": 9.8, "r²SCAN": 9.5}, "slopes_of_the_formation_energy": {"meV_per_%_of_biaxial_strain": {"(0 0 1)": {"HSE06": -282, "DD-r²SCAN": -284, "r²SCAN": -266}}, "meV_per_%_of_strain_under_uniaxial_stress": {"[1 0 0], [0 1 0]": {"HSE06": -116, "DD-r²SCAN": -118, "r²SCAN": -113}, "[1 1 0]": {"HSE06": -102, "DD-r²SCAN": -104, "r²SCAN": -93}}}}, {"charge": 0, "net_spin_μB": 0, "structure_in_HSE06": {"point_group_within_0.1_Å": "3m", "in_words": "One Ni lies between the sites, with 4 C at 1.98 to 1.99 Å and 6 Si at 2.25 to 2.26 Å.", "nearest_atoms_Å": ["Ni 0.00 0.00 0.00", "C -1.62 -0.93 0.65", "C 0.00 1.87 0.65", "C 1.62 -0.93 0.65", "C 0.00 0.00 -1.99", "Si -1.59 0.92 1.29", "Si 0.00 -1.84 1.29", "Si 1.59 0.92 1.29", "Si -1.59 -0.92 -1.32", "Si 0.00 1.83 -1.32", "Si 1.59 -0.92 -1.32"]}, "Bader_charges_and_volumes_in_HSE06": "Ni -0.15 e and 9.5 Å³", "elastic_dipole_eV": {"HSE06": [12.0, 12.0, 12.0, 0.0, 0.0, 0.0], "DD-r²SCAN": [12.1, 12.1, 12.1, 0.0, 0.0, 0.0], "r²SCAN": [12.1, 12.1, 12.1, 0.0, 0.0, 0.0]}, "relaxation_volume_Å3": {"HSE06": 8.3, "DD-r²SCAN": 8.2, "r²SCAN": 8.5}, "slopes_of_the_formation_energy": {"meV_per_%_of_biaxial_strain": {"(0 0 1)": {"HSE06": -216, "DD-r²SCAN": -220, "r²SCAN": -220}}, "meV_per_%_of_strain_under_uniaxial_stress": {"[1 0 0], [1 1 0], [0 1 0]": {"HSE06": -86, "DD-r²SCAN": -88, "r²SCAN": -88}}}}], "levels": [{"transition": "(+2/+1)", "notes": ["In r²SCAN it lies outside the gap."], "above_the_valence_band_eV": {"HSE06": 0.37, "DD-r²SCAN": 0.56, "r²SCAN": -0.18}, "growth_of_its_distance_from_the_valence_band_meV_per_GPa": {"HSE06": 12, "DD-r²SCAN": 11, "r²SCAN": 8}, "growth_of_its_distance_from_the_conduction_band_meV_per_GPa": {"HSE06": -10, "DD-r²SCAN": -8, "r²SCAN": -6}}, {"transition": "(+1/0)", "above_the_valence_band_eV": {"HSE06": 0.69, "DD-r²SCAN": 0.81, "r²SCAN": 0.24}, "growth_of_its_distance_from_the_valence_band_meV_per_GPa": {"HSE06": -7, "DD-r²SCAN": -7, "r²SCAN": -4}, "growth_of_its_distance_from_the_conduction_band_meV_per_GPa": {"HSE06": 9, "DD-r²SCAN": 10, "r²SCAN": 6}}], "agreement_of_the_methods": "Each of the defect's volumes and slopes has 3 methods. Of the 16 that aren't close to zero, they agree on every sign, and their range is a median 4% of the largest size. They agree on the order of the charges' volumes.", "series_in_HSE06": {"hydrostatic_pressure": {"volume_change_%": [-1.5, 0.0, 1.5], "pressure_GPa": [3.6, 0.0, -3.38], "band_gap_eV": [3.154, 3.146, 3.137], "charge_+2": {"change_in_formation_energy_meV": [166, 0, -159], "the_same_at_the_conduction_band_meV": [182, 0, -177], "mean_distance_from_Ni_to_its_6_nearest_C_Å": [2.161, 2.172, 2.184]}, "charge_+1": {"change_in_formation_energy_meV": [209, 0, -201], "the_same_at_the_conduction_band_meV": [217, 0, -210], "mean_distance_from_Ni_to_its_4_nearest_C_Å": [1.955, 1.965, 1.974]}, "charge_0": {"change_in_formation_energy_meV": [185, 0, -176], "mean_distance_from_Ni_to_its_4_nearest_C_Å": [1.969, 1.978, 1.987]}, "(+2/+1)_above_the_valence_band_eV": [0.415, 0.372, 0.331], "(+1/0)_above_the_valence_band_eV": [0.669, 0.692, 0.717]}, "biaxial_strain_on_(0 0 1)": {"strain_%": [-2.0, -1.0, 0.0, 1.0, 2.0], "stress_GPa": [-13.71, -6.58, 0.0, 6.06, 11.62], "volume_change_per_unit_strain": 1.8, "band_gap_eV": [2.986, 3.073, 3.146, 3.145, 3.042], "rise_of_the_valence_top_beyond_its_mean_slope_meV": [14, 3, 0, 62, 158], "charge_+2": {"change_in_formation_energy_meV": [652, 312, 0, -168, -258], "the_same_at_the_conduction_band_meV": [332, 166, 0, -170, -465], "mean_distance_from_Ni_to_its_6_nearest_C_Å": [2.148, 2.16, 2.172, 2.185, 2.197]}, "charge_+1": {"change_in_formation_energy_meV": [590, 288, 0, -216, -392], "the_same_at_the_conduction_band_meV": [430, 216, 0, -217, -496], "mean_distance_from_Ni_to_its_4_nearest_C_Å": [1.941, 1.953, 1.965, 1.977, 1.99]}, "charge_0": {"change_in_formation_energy_meV": [444, 219, 0, -214, -421], "mean_distance_from_Ni_to_its_4_nearest_C_Å": [1.958, 1.968, 1.978, 1.989, 2.0]}, "(+2/+1)_above_the_valence_band_eV": [0.311, 0.349, 0.372, 0.324, 0.238], "(+1/0)_above_the_valence_band_eV": [0.546, 0.623, 0.692, 0.695, 0.663]}, "uniaxial_stress_along_[1 0 0]_unless_another_is_named": {"strain_%": [-1.0, 0.0, 1.0], "stress_GPa": [-5.12, 0.0, 4.87], "volume_change_per_unit_strain": 0.71, "band_gap_eV": [3.04, 3.146, 3.068], "rise_of_the_valence_top_beyond_its_mean_slope_meV": [55, 0, 50], "charge_+2": {"change_in_formation_energy_meV": [228, 0, -19], "the_same_at_the_conduction_band_meV": [16, 0, -175], "mean_distance_from_Ni_to_its_6_nearest_C_Å": [2.168, 2.172, 2.177]}, "charge_+1": {"direction": ["[1 1 0]", null, "[1 0 0]"], "change_in_formation_energy_meV": [155, 0, -67], "the_same_at_the_conduction_band_meV": [49, 0, -145], "mean_distance_from_Ni_to_its_4_nearest_C_Å": [1.959, 1.965, 1.969]}, "charge_0": {"change_in_formation_energy_meV": [85, 0, -86], "mean_distance_from_Ni_to_its_4_nearest_C_Å": [1.974, 1.978, 1.983]}, "(+2/+1)_above_the_valence_band_eV": [0.3, 0.372, 0.325], "(+1/0)_above_the_valence_band_eV": [0.622, 0.692, 0.673]}}, "run_times": ["HSE06 relaxation and search for lower states of the perfect supercell, in the DFT code (400 atoms): 36 s on one H200.", "HSE06 relaxation and search for lower states, in the DFT code, 3 runs (401 atoms): 35 to 99 s each on one H200.", "HSE06 relaxations and searches for lower states under strain of the perfect supercell, in the DFT code, 3 runs (400 atoms): 63 to 113 s each on one H200.", "HSE06 relaxations and searches for lower states under strain, in the DFT code, 3 runs (401 atoms): 194 to 316 s each on one H200.", "HSE06 relaxations and searches for lower states under strain of the perfect supercell, in the DFT code (400 atoms): 61 s on one H100.", "DD-r²SCAN relaxation and search for lower states of the perfect supercell, in the DFT code (400 atoms): 55 s on one H200.", "DD-r²SCAN relaxation and search for lower states, in the DFT code, 3 runs (401 atoms): 58 to 98 s each on one H200.", "r²SCAN relaxation and search for lower states of the perfect supercell, in the DFT code (400 atoms): 135 s on 16 vCPUs (AMD EPYC).", "r²SCAN relaxation and search for lower states, in the DFT code, 3 runs (401 atoms): 195 to 1,280 s each on 16 vCPUs (AMD EPYC, Intel Xeon)."]}